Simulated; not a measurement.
{"formula": "SrY5Ag6", "space_group": "Cmmm", "property": "plasma frequency and Fermi velocity", "method": {"name": "r²SCAN", "program": "The DFT code and BoltzTraP2 26.3.1", "known_error": "In our tests on 28 metals, its plasma frequencies missed the measured ones by 13% in the median and were mostly too high, most of all in the magnets Fe and FeSn, at 1.7 and 2.6 times the measured."}, "notes": ["BoltzTraP2 interpolated the bands from 2169 irreducible k-points. The sums over the Fermi surface are at 300 K, without spin–orbit coupling. The plasma frequency is Drude's, unscreened. All electrons are taken to have one mean free path λ, which isn't calculated. Correlations that make electrons heavier are left out."], "structure": {"cell": {"a": 5.162, "b": 15.535, "c": 7.353}, "sites": [["Sr", "2a", 0, 0, 0], ["Y", "2d", 0, 0, 0.5], ["Y", "4i", 0, 0.3321, 0], ["Y", "4j", 0, 0.3348, 0.5], ["Ag", "4l", 0, 0.5, 0.2697], ["Ag", "8n", 0, 0.1737, 0.259]], "relaxed_in": "r²SCAN", "starting_structure": "a guess, made by putting other elements into a known structure and scaling its cell"}, "values": {"plasma_frequency_eV": 4.24, "rms_fermi_velocity_1e5_m_per_s": 5.32, "resistivity_times_mean_free_path_1e-16_ohm_m2": 15.2, "lowest_plasma_frequency_eV": 4.08, "highest_plasma_frequency_eV": 4.4, "resistivity_times_mean_free_path_along_best_axis_1e-16_ohm_m2": 14.2, "resistivity_times_mean_free_path_along_worst_axis_1e-16_ohm_m2": 16.5}, "ground_state": {"method": "r²SCAN", "program": "dft", "energy_above_hull_meV_per_atom": 29, "magnetic_order": "none"}, "notes_on_the_results": {"notes": ["The plasma frequency is 4.40 eV along a, 4.24 along c and 4.08 along b, with a root mean square of 4.24. On their own k-mesh, these sums have 0.60 states per eV and atom at the Fermi level.", "The resistivity times λ is 14.2 × 10⁻¹⁶ Ω m² along a, 15.2 along c and 16.5 along b, with a harmonic mean of 15.2."]}, "run_times": {"this_property": ["r²SCAN single point with band energies, 11 runs (12 atoms, 144 k-points): from 11 s (bands at 60 k-points) to 41 s (bands at 793 k-points) on 16 vCPUs (AMD EPYC), summing to 4.8 min.", "BoltzTraP2, band interpolation and Boltzmann transport, 5 runs (12 atoms, 9 bands): from 5 s (60 irreducible k-points) to 36 s (2,169 irreducible k-points) on 4 vCPUs (AMD EPYC), summing to 60 s.", "Together these used 81 vCPU-minutes."]}}